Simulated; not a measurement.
{"series": "Thermal ALD from Ni(EtCp)2 and SiH2I2", "what_changes": "the film or its face", "about": "These values are gathered from the members' own records, and the series may have further members that aren't given here. A pair of members is compared in the methods that have both. The methods disagree on it if two put it in opposite orders, each by more than any stated margin, and it's otherwise too close to tell if one is within that margin. Signs are counted likewise. A percentage is null where the mean size is within the margin. Agreement between methods doesn't show that they're right.", "quantities": [{"quantity": "the lowest temperature at which the precursor by itself goes on depositing its metal, or a carbide, nitride, oxide or phosphide of it, in K", "methods_and_checks": ["Our own mean-field simulations of thermal ALD on one face of the film, every 25 °C from 50 to 650 °C, with rate constants from plane-wave DFT: rev-vdW-DF2's structures and vibrations, and each functional's single points. Doses are 10 Pa of the precursor for 2 s and 100 Pa of each co-reactant for 10 s. optB88-vdW is close kin to rev-vdW-DF2, and RPBE has no dispersion, which can give a molecule a false barrier to landing. The model has only the film's own surface and buries free carbon only where a quantity says so, so it can miss the decomposition that ends a real window. It assumes that by-products never return, so that an uphill cycle can run, that a dose of Si or B limits itself, and that just one layer of a compound film can react in a cycle, and mixes freely. It also assumes that H and a co-reactant's own species don't crowd the precursor's, though in DFT's layers they do. Many windows rest on that, so a note gives rev-vdW-DF2's value with shared crowding where it differs. Each cycle has its own list of steps, whose choice can change a carbon-bearing precursor's growth hundreds of times, and decide whether there is any. A full layer can jam, since a step's products need their whole size in it, which can give a false lack of growth. Growth can be very sensitive to those sizes: making one residue 7% smaller cut one cycle's a hundredfold, and giving fragments that differ only in H their own sizes, in place of one, moved some onsets by over 200 K, in several functionals alike. Growth counts as the film's where it's near its composition, the precursor doesn't go on depositing with its residues, and no one foreign solid stays favoured, with over one atom a nm² of its foreign elements on the face, through all the doses (in unlimited growth, the precursor's) of the last cycle, or of most of the last ones where they swing. One usually is after some dose, so a real film may be impure. Growth doesn't count as self-limited where a longer dose of the precursor, or of a co-reactant with Al or Zn, was found to raise the deposit steeply, to several layers. All four functionals put every checked deposition from a halide, a carbonyl or RuO4 too far uphill, by about half of its enthalpy's mean size, so a lack of growth, or etching, may be false even where they agree. This model missed our pass mark against published processes (70% of each outcome right, and temperatures within 50 K, better than guessing their median and 75% in order). So did an earlier version, whose cases guided its changes. It ran at its own doses, on flat faces, and is fitted to no case, but wasn't built blind to any. Growth counted, self-limited or not, at any temperature that the paper tried, unless one foreign solid stayed favoured. The figures are rev-vdW-DF2's. Its new cases are too few for a pass. Of 6 processes that grew the metal, it grew it in 3, but all of those are just old cases with one more dose. In 6 that grew an oxide or a nitride, it grew no metal, but nothing else either. For 7 precursors, its temperatures of decomposition were a mean 219 K from the published ones (42% of the absolute temperature; +162 K with its sign), or 120 K (23%; +40 K) if their carbon can become graphite, against 85 K for guessing their median. Many of the published ones are only upper bounds, and one is disputed. On the old cases, which are no test of the changes, it grew the metal in 19 of the 24 that did (RPBE in 4, and rev-vdW-DF2 in 2 if every adsorbate crowds every other), and wrongly in 3 of the 11 that didn't. It was off by 78 K (16%; +58 K) in 18 lowest reported temperatures of growth, against 47 K for guessing, and by 267 K (50%; +255 K) in 8 of decomposition, or 126 K (24%; +37 K) with graphite, against 86 K. Temperatures outside 50 to 650 °C count as those ends, and without graphite 9 of the 15 precursors didn't decompose below 650 °C. Most of the processes that grew the metal burn the ligands of Ru, Rh or Ir, and none confirms the model's growth from a chloride, or of a silicide or an aluminide. The model also missed our pass mark on published processes for Co, Cu, Ni, Pt, W and four nitrides, with no silicide or aluminide among them. They were listed beforehand, but the model was then changed after runs on closely related cycles, and a few weren't calculated. In rev-vdW-DF2 it grew the metal in 13 of 15 that did (7 if every adsorbate crowds every other, and 4 in RPBE), though two of those were only a Cu precursor's own decomposition. The count stayed at 13 until more of nitrogen's steps were added, which made it 14, but that came after these results had been seen, so the gain is no test. It grew the metal in just 2 of 12 more that had been set aside as poorer tests. It grew a conducting nitride in 2 of 10 that did, and only from 450 °C. Of 28 that gave an oxide, another nitride or nothing, it wrongly grew the conductor in 11 (4 with that crowding), and nothing in 14. With O₂ or O₃ as the only co-reactant, all 12 processes of Co, Cu, Ni and W really gave oxides, but it gave the metal in 7. It was off by a mean 122 K (23% of the absolute temperature; +89 K with its sign) in 11 lowest reported temperatures of growth, most of all on the nitrides, against 79 K for guessing their median. In 11 temperatures of decomposition, many only bounds and none on Cu or Ni, it was off by 264 K (51%; +264 K), or 135 K (26%; +84 K) with graphite, against 66 K. Those figures count as 650 °C the 2 that didn't grow below that, and the 7 that didn't decompose (1 with graphite)."], "members": [{"member": "NiSi(010)", "note": "No temperature can be given in r²SCAN+rVV10 and RPBE. With shared crowding, 448 K. Any metal from the precursor by itself grows at this compound face's rates, though it would soon cover the face, so such growth may be false. The precursor's carbon has no sink in the model's main runs, so any that stays shuts the face, and limits the growth by assumption. A lack of deposition by the precursor alone, or a window's upper end, is therefore no sign that it's stable. In the other limit, if its carbon can also become graphite with no barrier, which may be too easy, the precursor alone first goes on depositing at 400 °C in rev-vdW-DF2. Only bare C atoms and chains become graphite, so any other fragments can jam the face, and delay that by over 100 K.", "rev-vdW-DF2": 723.0, "optB88-vdW": 473.0}, {"member": "NiSi(111)", "note": "No temperature can be given in RPBE. With shared crowding, none. Any metal from the precursor by itself grows at this compound face's rates, though it would soon cover the face, so such growth may be false. The precursor's carbon has no sink in the model's main runs, so any that stays shuts the face, and limits the growth by assumption. A lack of deposition by the precursor alone, or a window's upper end, is therefore no sign that it's stable. In the other limit, if its carbon can also become graphite with no barrier, which may be too easy, the precursor alone first goes on depositing at 325 °C in rev-vdW-DF2. Only bare C atoms and chains become graphite, so any other fragments can jam the face, and delay that by over 100 K.", "rev-vdW-DF2": 598.0, "r²SCAN+rVV10": 698.0, "optB88-vdW": 573.0}, {"member": "NiSi₂(111)", "note": "No temperature can be given in RPBE. With shared crowding, none. Any metal from the precursor by itself grows at this compound face's rates, though it would soon cover the face, so such growth may be false. The precursor's carbon has no sink in the model's main runs, so any that stays shuts the face, and limits the growth by assumption. A lack of deposition by the precursor alone, or a window's upper end, is therefore no sign that it's stable. In the other limit, if its carbon can also become graphite with no barrier, which may be too easy, the precursor alone first goes on depositing at 150 °C in rev-vdW-DF2. Only bare C atoms and chains become graphite, so any other fragments can jam the face, and delay that by over 100 K. Near or below the simulated amounts of Ni*, DFT's layers rebuild the face or react, so their saturation is unsure, and a real face may go on reacting.", "rev-vdW-DF2": 423.0, "r²SCAN+rVV10": 548.0, "optB88-vdW": 398.0}, {"member": "δ-Ni₂Si(100)", "note": "No temperature can be given in r²SCAN+rVV10 and RPBE. Any metal from the precursor by itself grows at this compound face's rates, though it would soon cover the face, so such growth may be false. At 600 to 625 °C in rev-vdW-DF2 the deposit rises in step with the precursor's dose, though the precursor alone deposits almost nothing. That run has only the shared steps, and may crowd the precursor's own O, N or Si differently, so either result may be false. The precursor's carbon has no sink in the model's main runs, so any that stays shuts the face, and limits the growth by assumption. A lack of deposition by the precursor alone, or a window's upper end, is therefore no sign that it's stable. In the other limit, if its carbon can also become graphite with no barrier, which may be too easy, the precursor alone first goes on depositing at 225 °C in rev-vdW-DF2. Only bare C atoms and chains become graphite, so any other fragments can jam the face, and delay that by over 100 K.", "rev-vdW-DF2": 498.0, "optB88-vdW": 498.0}], "agreement": {"margin": 25.0, "all methods": {"on_each_member's_sign": {"agree": 4, "disagree": 0}, "on_each_pair's_order": {"agree": 4, "disagree": 1, "too_close_to_tell": 1}}, "optB88-vdW against rev-vdW-DF2": {"on_each_member's_sign": {"agree": 4, "disagree": 0}, "on_each_pair's_order": {"agree": 4, "disagree": 1, "too_close_to_tell": 1}, "mean_difference": -75.0, "mean_absolute_difference_as_percent_of_the_mean_size": 13.4, "mean_absolute_difference_in_changes_between_members_as_percent_of_their_mean_size": 75.0}, "r²SCAN+rVV10 against rev-vdW-DF2": {"on_each_member's_sign": {"agree": 2, "disagree": 0}, "on_each_pair's_order": {"agree": 1, "disagree": 0}, "mean_difference": 112.0, "mean_absolute_difference_as_percent_of_the_mean_size": 22.0, "mean_absolute_difference_in_changes_between_members_as_percent_of_their_mean_size": 14.3}}}, {"quantity": "the lowest temperature at which one dose of the precursor by itself leaves a C atom a nm² in broken ligands, in K", "methods_and_checks": ["Our own mean-field simulations of thermal ALD on one face of the film, every 25 °C from 50 to 650 °C, with rate constants from plane-wave DFT: rev-vdW-DF2's structures and vibrations, and each functional's single points. Doses are 10 Pa of the precursor for 2 s and 100 Pa of each co-reactant for 10 s. optB88-vdW is close kin to rev-vdW-DF2, and RPBE has no dispersion, which can give a molecule a false barrier to landing. The model has only the film's own surface and buries free carbon only where a quantity says so, so it can miss the decomposition that ends a real window. It assumes that by-products never return, so that an uphill cycle can run, that a dose of Si or B limits itself, and that just one layer of a compound film can react in a cycle, and mixes freely. It also assumes that H and a co-reactant's own species don't crowd the precursor's, though in DFT's layers they do. Many windows rest on that, so a note gives rev-vdW-DF2's value with shared crowding where it differs. Each cycle has its own list of steps, whose choice can change a carbon-bearing precursor's growth hundreds of times, and decide whether there is any. A full layer can jam, since a step's products need their whole size in it, which can give a false lack of growth. Growth can be very sensitive to those sizes: making one residue 7% smaller cut one cycle's a hundredfold, and giving fragments that differ only in H their own sizes, in place of one, moved some onsets by over 200 K, in several functionals alike. Growth counts as the film's where it's near its composition, the precursor doesn't go on depositing with its residues, and no one foreign solid stays favoured, with over one atom a nm² of its foreign elements on the face, through all the doses (in unlimited growth, the precursor's) of the last cycle, or of most of the last ones where they swing. One usually is after some dose, so a real film may be impure. Growth doesn't count as self-limited where a longer dose of the precursor, or of a co-reactant with Al or Zn, was found to raise the deposit steeply, to several layers. All four functionals put every checked deposition from a halide, a carbonyl or RuO4 too far uphill, by about half of its enthalpy's mean size, so a lack of growth, or etching, may be false even where they agree. This model missed our pass mark against published processes (70% of each outcome right, and temperatures within 50 K, better than guessing their median and 75% in order). So did an earlier version, whose cases guided its changes. It ran at its own doses, on flat faces, and is fitted to no case, but wasn't built blind to any. Growth counted, self-limited or not, at any temperature that the paper tried, unless one foreign solid stayed favoured. The figures are rev-vdW-DF2's. Its new cases are too few for a pass. Of 6 processes that grew the metal, it grew it in 3, but all of those are just old cases with one more dose. In 6 that grew an oxide or a nitride, it grew no metal, but nothing else either. For 7 precursors, its temperatures of decomposition were a mean 219 K from the published ones (42% of the absolute temperature; +162 K with its sign), or 120 K (23%; +40 K) if their carbon can become graphite, against 85 K for guessing their median. Many of the published ones are only upper bounds, and one is disputed. On the old cases, which are no test of the changes, it grew the metal in 19 of the 24 that did (RPBE in 4, and rev-vdW-DF2 in 2 if every adsorbate crowds every other), and wrongly in 3 of the 11 that didn't. It was off by 78 K (16%; +58 K) in 18 lowest reported temperatures of growth, against 47 K for guessing, and by 267 K (50%; +255 K) in 8 of decomposition, or 126 K (24%; +37 K) with graphite, against 86 K. Temperatures outside 50 to 650 °C count as those ends, and without graphite 9 of the 15 precursors didn't decompose below 650 °C. Most of the processes that grew the metal burn the ligands of Ru, Rh or Ir, and none confirms the model's growth from a chloride, or of a silicide or an aluminide. The model also missed our pass mark on published processes for Co, Cu, Ni, Pt, W and four nitrides, with no silicide or aluminide among them. They were listed beforehand, but the model was then changed after runs on closely related cycles, and a few weren't calculated. In rev-vdW-DF2 it grew the metal in 13 of 15 that did (7 if every adsorbate crowds every other, and 4 in RPBE), though two of those were only a Cu precursor's own decomposition. The count stayed at 13 until more of nitrogen's steps were added, which made it 14, but that came after these results had been seen, so the gain is no test. It grew the metal in just 2 of 12 more that had been set aside as poorer tests. It grew a conducting nitride in 2 of 10 that did, and only from 450 °C. Of 28 that gave an oxide, another nitride or nothing, it wrongly grew the conductor in 11 (4 with that crowding), and nothing in 14. With O₂ or O₃ as the only co-reactant, all 12 processes of Co, Cu, Ni and W really gave oxides, but it gave the metal in 7. It was off by a mean 122 K (23% of the absolute temperature; +89 K with its sign) in 11 lowest reported temperatures of growth, most of all on the nitrides, against 79 K for guessing their median. In 11 temperatures of decomposition, many only bounds and none on Cu or Ni, it was off by 264 K (51%; +264 K), or 135 K (26%; +84 K) with graphite, against 66 K. Those figures count as 650 °C the 2 that didn't grow below that, and the 7 that didn't decompose (1 with graphite)."], "members": [{"member": "NiSi(010)", "note": "None up to 923 K in RPBE. Perhaps lower in rev-vdW-DF2, r²SCAN+rVV10 and optB88-vdW. Any metal from the precursor by itself grows at this compound face's rates, though it would soon cover the face, so such growth may be false. The precursor's carbon has no sink in the model's main runs, so any that stays shuts the face, and limits the growth by assumption. A lack of deposition by the precursor alone, or a window's upper end, is therefore no sign that it's stable. In the other limit, if its carbon can also become graphite with no barrier, which may be too easy, the precursor alone first goes on depositing at 400 °C in rev-vdW-DF2. Only bare C atoms and chains become graphite, so any other fragments can jam the face, and delay that by over 100 K.", "rev-vdW-DF2": 323.0, "r²SCAN+rVV10": 323.0, "optB88-vdW": 323.0}, {"member": "NiSi(111)", "note": "None up to 923 K in RPBE. Perhaps lower in rev-vdW-DF2, r²SCAN+rVV10 and optB88-vdW. Any metal from the precursor by itself grows at this compound face's rates, though it would soon cover the face, so such growth may be false. The precursor's carbon has no sink in the model's main runs, so any that stays shuts the face, and limits the growth by assumption. A lack of deposition by the precursor alone, or a window's upper end, is therefore no sign that it's stable. In the other limit, if its carbon can also become graphite with no barrier, which may be too easy, the precursor alone first goes on depositing at 325 °C in rev-vdW-DF2. Only bare C atoms and chains become graphite, so any other fragments can jam the face, and delay that by over 100 K.", "rev-vdW-DF2": 323.0, "r²SCAN+rVV10": 323.0, "optB88-vdW": 323.0}, {"member": "NiSi₂(111)", "note": "None up to 923 K in RPBE. Perhaps lower in rev-vdW-DF2, r²SCAN+rVV10 and optB88-vdW. Any metal from the precursor by itself grows at this compound face's rates, though it would soon cover the face, so such growth may be false. The precursor's carbon has no sink in the model's main runs, so any that stays shuts the face, and limits the growth by assumption. A lack of deposition by the precursor alone, or a window's upper end, is therefore no sign that it's stable. In the other limit, if its carbon can also become graphite with no barrier, which may be too easy, the precursor alone first goes on depositing at 150 °C in rev-vdW-DF2. Only bare C atoms and chains become graphite, so any other fragments can jam the face, and delay that by over 100 K. Near or below the simulated amounts of Ni*, DFT's layers rebuild the face or react, so their saturation is unsure, and a real face may go on reacting.", "rev-vdW-DF2": 323.0, "r²SCAN+rVV10": 323.0, "optB88-vdW": 323.0}, {"member": "δ-Ni₂Si(100)", "note": "None up to 923 K in RPBE. Perhaps lower in rev-vdW-DF2, r²SCAN+rVV10 and optB88-vdW. Any metal from the precursor by itself grows at this compound face's rates, though it would soon cover the face, so such growth may be false. At 600 to 625 °C in rev-vdW-DF2 the deposit rises in step with the precursor's dose, though the precursor alone deposits almost nothing. That run has only the shared steps, and may crowd the precursor's own O, N or Si differently, so either result may be false. The precursor's carbon has no sink in the model's main runs, so any that stays shuts the face, and limits the growth by assumption. A lack of deposition by the precursor alone, or a window's upper end, is therefore no sign that it's stable. In the other limit, if its carbon can also become graphite with no barrier, which may be too easy, the precursor alone first goes on depositing at 225 °C in rev-vdW-DF2. Only bare C atoms and chains become graphite, so any other fragments can jam the face, and delay that by over 100 K.", "rev-vdW-DF2": 323.0, "r²SCAN+rVV10": 323.0, "optB88-vdW": 323.0}], "agreement": {"margin": 25.0, "all methods": {"on_each_member's_sign": {"agree": 4, "disagree": 0}, "on_each_pair's_order": {"agree": 0, "disagree": 0, "too_close_to_tell": 6}}, "r²SCAN+rVV10 against rev-vdW-DF2": {"on_each_member's_sign": {"agree": 4, "disagree": 0}, "on_each_pair's_order": {"agree": 0, "disagree": 0, "too_close_to_tell": 6}, "mean_difference": 0.0, "mean_absolute_difference_as_percent_of_the_mean_size": 0.0, "mean_absolute_difference_in_changes_between_members_as_percent_of_their_mean_size": null}, "optB88-vdW against rev-vdW-DF2": {"on_each_member's_sign": {"agree": 4, "disagree": 0}, "on_each_pair's_order": {"agree": 0, "disagree": 0, "too_close_to_tell": 6}, "mean_difference": 0.0, "mean_absolute_difference_as_percent_of_the_mean_size": 0.0, "mean_absolute_difference_in_changes_between_members_as_percent_of_their_mean_size": null}}}, {"quantity": "the lowest temperature at which the precursor by itself goes on depositing if its carbon can also become graphite with no barrier, in K", "methods_and_checks": ["Our own mean-field simulations of thermal ALD on one face of the film, every 25 °C from 50 to 650 °C, with rate constants from plane-wave DFT: rev-vdW-DF2's structures and vibrations, and each functional's single points. Doses are 10 Pa of the precursor for 2 s and 100 Pa of each co-reactant for 10 s. optB88-vdW is close kin to rev-vdW-DF2, and RPBE has no dispersion, which can give a molecule a false barrier to landing. The model has only the film's own surface and buries free carbon only where a quantity says so, so it can miss the decomposition that ends a real window. It assumes that by-products never return, so that an uphill cycle can run, that a dose of Si or B limits itself, and that just one layer of a compound film can react in a cycle, and mixes freely. It also assumes that H and a co-reactant's own species don't crowd the precursor's, though in DFT's layers they do. Many windows rest on that, so a note gives rev-vdW-DF2's value with shared crowding where it differs. Each cycle has its own list of steps, whose choice can change a carbon-bearing precursor's growth hundreds of times, and decide whether there is any. A full layer can jam, since a step's products need their whole size in it, which can give a false lack of growth. Growth can be very sensitive to those sizes: making one residue 7% smaller cut one cycle's a hundredfold, and giving fragments that differ only in H their own sizes, in place of one, moved some onsets by over 200 K, in several functionals alike. Growth counts as the film's where it's near its composition, the precursor doesn't go on depositing with its residues, and no one foreign solid stays favoured, with over one atom a nm² of its foreign elements on the face, through all the doses (in unlimited growth, the precursor's) of the last cycle, or of most of the last ones where they swing. One usually is after some dose, so a real film may be impure. Growth doesn't count as self-limited where a longer dose of the precursor, or of a co-reactant with Al or Zn, was found to raise the deposit steeply, to several layers. All four functionals put every checked deposition from a halide, a carbonyl or RuO4 too far uphill, by about half of its enthalpy's mean size, so a lack of growth, or etching, may be false even where they agree. This model missed our pass mark against published processes (70% of each outcome right, and temperatures within 50 K, better than guessing their median and 75% in order). So did an earlier version, whose cases guided its changes. It ran at its own doses, on flat faces, and is fitted to no case, but wasn't built blind to any. Growth counted, self-limited or not, at any temperature that the paper tried, unless one foreign solid stayed favoured. The figures are rev-vdW-DF2's. Its new cases are too few for a pass. Of 6 processes that grew the metal, it grew it in 3, but all of those are just old cases with one more dose. In 6 that grew an oxide or a nitride, it grew no metal, but nothing else either. For 7 precursors, its temperatures of decomposition were a mean 219 K from the published ones (42% of the absolute temperature; +162 K with its sign), or 120 K (23%; +40 K) if their carbon can become graphite, against 85 K for guessing their median. Many of the published ones are only upper bounds, and one is disputed. On the old cases, which are no test of the changes, it grew the metal in 19 of the 24 that did (RPBE in 4, and rev-vdW-DF2 in 2 if every adsorbate crowds every other), and wrongly in 3 of the 11 that didn't. It was off by 78 K (16%; +58 K) in 18 lowest reported temperatures of growth, against 47 K for guessing, and by 267 K (50%; +255 K) in 8 of decomposition, or 126 K (24%; +37 K) with graphite, against 86 K. Temperatures outside 50 to 650 °C count as those ends, and without graphite 9 of the 15 precursors didn't decompose below 650 °C. Most of the processes that grew the metal burn the ligands of Ru, Rh or Ir, and none confirms the model's growth from a chloride, or of a silicide or an aluminide. The model also missed our pass mark on published processes for Co, Cu, Ni, Pt, W and four nitrides, with no silicide or aluminide among them. They were listed beforehand, but the model was then changed after runs on closely related cycles, and a few weren't calculated. In rev-vdW-DF2 it grew the metal in 13 of 15 that did (7 if every adsorbate crowds every other, and 4 in RPBE), though two of those were only a Cu precursor's own decomposition. The count stayed at 13 until more of nitrogen's steps were added, which made it 14, but that came after these results had been seen, so the gain is no test. It grew the metal in just 2 of 12 more that had been set aside as poorer tests. It grew a conducting nitride in 2 of 10 that did, and only from 450 °C. Of 28 that gave an oxide, another nitride or nothing, it wrongly grew the conductor in 11 (4 with that crowding), and nothing in 14. With O₂ or O₃ as the only co-reactant, all 12 processes of Co, Cu, Ni and W really gave oxides, but it gave the metal in 7. It was off by a mean 122 K (23% of the absolute temperature; +89 K with its sign) in 11 lowest reported temperatures of growth, most of all on the nitrides, against 79 K for guessing their median. In 11 temperatures of decomposition, many only bounds and none on Cu or Ni, it was off by 264 K (51%; +264 K), or 135 K (26%; +84 K) with graphite, against 66 K. Those figures count as 650 °C the 2 that didn't grow below that, and the 7 that didn't decompose (1 with graphite)."], "members": [{"member": "NiSi(010)", "note": "No temperature can be given in RPBE. With shared crowding, 448 K. Any metal from the precursor by itself grows at this compound face's rates, though it would soon cover the face, so such growth may be false. The precursor's carbon has no sink in the model's main runs, so any that stays shuts the face, and limits the growth by assumption. A lack of deposition by the precursor alone, or a window's upper end, is therefore no sign that it's stable. In the other limit, if its carbon can also become graphite with no barrier, which may be too easy, the precursor alone first goes on depositing at 400 °C in rev-vdW-DF2. Only bare C atoms and chains become graphite, so any other fragments can jam the face, and delay that by over 100 K.", "rev-vdW-DF2": 673.0, "r²SCAN+rVV10": 723.0, "optB88-vdW": 473.0}, {"member": "NiSi(111)", "note": "No temperature can be given in RPBE. With shared crowding, none. Any metal from the precursor by itself grows at this compound face's rates, though it would soon cover the face, so such growth may be false. The precursor's carbon has no sink in the model's main runs, so any that stays shuts the face, and limits the growth by assumption. A lack of deposition by the precursor alone, or a window's upper end, is therefore no sign that it's stable. In the other limit, if its carbon can also become graphite with no barrier, which may be too easy, the precursor alone first goes on depositing at 325 °C in rev-vdW-DF2. Only bare C atoms and chains become graphite, so any other fragments can jam the face, and delay that by over 100 K.", "rev-vdW-DF2": 598.0, "r²SCAN+rVV10": 698.0, "optB88-vdW": 573.0}, {"member": "NiSi₂(111)", "note": "No temperature can be given in RPBE. With shared crowding, none. Any metal from the precursor by itself grows at this compound face's rates, though it would soon cover the face, so such growth may be false. The precursor's carbon has no sink in the model's main runs, so any that stays shuts the face, and limits the growth by assumption. A lack of deposition by the precursor alone, or a window's upper end, is therefore no sign that it's stable. In the other limit, if its carbon can also become graphite with no barrier, which may be too easy, the precursor alone first goes on depositing at 150 °C in rev-vdW-DF2. Only bare C atoms and chains become graphite, so any other fragments can jam the face, and delay that by over 100 K. Near or below the simulated amounts of Ni*, DFT's layers rebuild the face or react, so their saturation is unsure, and a real face may go on reacting.", "rev-vdW-DF2": 423.0, "r²SCAN+rVV10": 548.0, "optB88-vdW": 398.0}, {"member": "δ-Ni₂Si(100)", "note": "No temperature can be given in RPBE. Any metal from the precursor by itself grows at this compound face's rates, though it would soon cover the face, so such growth may be false. At 600 to 625 °C in rev-vdW-DF2 the deposit rises in step with the precursor's dose, though the precursor alone deposits almost nothing. That run has only the shared steps, and may crowd the precursor's own O, N or Si differently, so either result may be false. The precursor's carbon has no sink in the model's main runs, so any that stays shuts the face, and limits the growth by assumption. A lack of deposition by the precursor alone, or a window's upper end, is therefore no sign that it's stable. In the other limit, if its carbon can also become graphite with no barrier, which may be too easy, the precursor alone first goes on depositing at 225 °C in rev-vdW-DF2. Only bare C atoms and chains become graphite, so any other fragments can jam the face, and delay that by over 100 K.", "rev-vdW-DF2": 498.0, "r²SCAN+rVV10": 748.0, "optB88-vdW": 498.0}], "agreement": {"margin": 25.0, "all methods": {"on_each_member's_sign": {"agree": 4, "disagree": 0}, "on_each_pair's_order": {"agree": 3, "disagree": 2, "too_close_to_tell": 1}}, "r²SCAN+rVV10 against rev-vdW-DF2": {"on_each_member's_sign": {"agree": 4, "disagree": 0}, "on_each_pair's_order": {"agree": 3, "disagree": 1, "too_close_to_tell": 2}, "mean_difference": 131.0, "mean_absolute_difference_as_percent_of_the_mean_size": 24.0, "mean_absolute_difference_in_changes_between_members_as_percent_of_their_mean_size": 73.5}, "optB88-vdW against rev-vdW-DF2": {"on_each_member's_sign": {"agree": 4, "disagree": 0}, "on_each_pair's_order": {"agree": 4, "disagree": 1, "too_close_to_tell": 1}, "mean_difference": -62.5, "mean_absolute_difference_as_percent_of_the_mean_size": 11.4, "mean_absolute_difference_in_changes_between_members_as_percent_of_their_mean_size": 70.6}}}, {"quantity": "the width of the film's window of self-limited growth up to 400 °C, in K (25 for each temperature in it)", "methods_and_checks": ["Our own mean-field simulations of thermal ALD on one face of the film, every 25 °C from 50 to 650 °C, with rate constants from plane-wave DFT: rev-vdW-DF2's structures and vibrations, and each functional's single points. Doses are 10 Pa of the precursor for 2 s and 100 Pa of each co-reactant for 10 s. optB88-vdW is close kin to rev-vdW-DF2, and RPBE has no dispersion, which can give a molecule a false barrier to landing. The model has only the film's own surface and buries free carbon only where a quantity says so, so it can miss the decomposition that ends a real window. It assumes that by-products never return, so that an uphill cycle can run, that a dose of Si or B limits itself, and that just one layer of a compound film can react in a cycle, and mixes freely. It also assumes that H and a co-reactant's own species don't crowd the precursor's, though in DFT's layers they do. Many windows rest on that, so a note gives rev-vdW-DF2's value with shared crowding where it differs. Each cycle has its own list of steps, whose choice can change a carbon-bearing precursor's growth hundreds of times, and decide whether there is any. A full layer can jam, since a step's products need their whole size in it, which can give a false lack of growth. Growth can be very sensitive to those sizes: making one residue 7% smaller cut one cycle's a hundredfold, and giving fragments that differ only in H their own sizes, in place of one, moved some onsets by over 200 K, in several functionals alike. Growth counts as the film's where it's near its composition, the precursor doesn't go on depositing with its residues, and no one foreign solid stays favoured, with over one atom a nm² of its foreign elements on the face, through all the doses (in unlimited growth, the precursor's) of the last cycle, or of most of the last ones where they swing. One usually is after some dose, so a real film may be impure. Growth doesn't count as self-limited where a longer dose of the precursor, or of a co-reactant with Al or Zn, was found to raise the deposit steeply, to several layers. All four functionals put every checked deposition from a halide, a carbonyl or RuO4 too far uphill, by about half of its enthalpy's mean size, so a lack of growth, or etching, may be false even where they agree. This model missed our pass mark against published processes (70% of each outcome right, and temperatures within 50 K, better than guessing their median and 75% in order). So did an earlier version, whose cases guided its changes. It ran at its own doses, on flat faces, and is fitted to no case, but wasn't built blind to any. Growth counted, self-limited or not, at any temperature that the paper tried, unless one foreign solid stayed favoured. The figures are rev-vdW-DF2's. Its new cases are too few for a pass. Of 6 processes that grew the metal, it grew it in 3, but all of those are just old cases with one more dose. In 6 that grew an oxide or a nitride, it grew no metal, but nothing else either. For 7 precursors, its temperatures of decomposition were a mean 219 K from the published ones (42% of the absolute temperature; +162 K with its sign), or 120 K (23%; +40 K) if their carbon can become graphite, against 85 K for guessing their median. Many of the published ones are only upper bounds, and one is disputed. On the old cases, which are no test of the changes, it grew the metal in 19 of the 24 that did (RPBE in 4, and rev-vdW-DF2 in 2 if every adsorbate crowds every other), and wrongly in 3 of the 11 that didn't. It was off by 78 K (16%; +58 K) in 18 lowest reported temperatures of growth, against 47 K for guessing, and by 267 K (50%; +255 K) in 8 of decomposition, or 126 K (24%; +37 K) with graphite, against 86 K. Temperatures outside 50 to 650 °C count as those ends, and without graphite 9 of the 15 precursors didn't decompose below 650 °C. Most of the processes that grew the metal burn the ligands of Ru, Rh or Ir, and none confirms the model's growth from a chloride, or of a silicide or an aluminide. The model also missed our pass mark on published processes for Co, Cu, Ni, Pt, W and four nitrides, with no silicide or aluminide among them. They were listed beforehand, but the model was then changed after runs on closely related cycles, and a few weren't calculated. In rev-vdW-DF2 it grew the metal in 13 of 15 that did (7 if every adsorbate crowds every other, and 4 in RPBE), though two of those were only a Cu precursor's own decomposition. The count stayed at 13 until more of nitrogen's steps were added, which made it 14, but that came after these results had been seen, so the gain is no test. It grew the metal in just 2 of 12 more that had been set aside as poorer tests. It grew a conducting nitride in 2 of 10 that did, and only from 450 °C. Of 28 that gave an oxide, another nitride or nothing, it wrongly grew the conductor in 11 (4 with that crowding), and nothing in 14. With O₂ or O₃ as the only co-reactant, all 12 processes of Co, Cu, Ni and W really gave oxides, but it gave the metal in 7. It was off by a mean 122 K (23% of the absolute temperature; +89 K with its sign) in 11 lowest reported temperatures of growth, most of all on the nitrides, against 79 K for guessing their median. In 11 temperatures of decomposition, many only bounds and none on Cu or Ni, it was off by 264 K (51%; +264 K), or 135 K (26%; +84 K) with graphite, against 66 K. Those figures count as 650 °C the 2 that didn't grow below that, and the 7 that didn't decompose (1 with graphite)."], "members": [{"member": "NiSi(010)", "note": "Any metal from the precursor by itself grows at this compound face's rates, though it would soon cover the face, so such growth may be false. The precursor's carbon has no sink in the model's main runs, so any that stays shuts the face, and limits the growth by assumption. A lack of deposition by the precursor alone, or a window's upper end, is therefore no sign that it's stable. In the other limit, if its carbon can also become graphite with no barrier, which may be too easy, the precursor alone first goes on depositing at 400 °C in rev-vdW-DF2. Only bare C atoms and chains become graphite, so any other fragments can jam the face, and delay that by over 100 K. Growth counts as self-limited at 325 to 400 °C in optB88-vdW, though it's unlimited at a lower temperature. Only thresholds tell the two apart, so it may still rise in step with the dose. ", "rev-vdW-DF2": 0.0, "r²SCAN+rVV10": 0.0, "optB88-vdW": 0.0, "RPBE": 0.0}, {"member": "NiSi(111)", "note": "Any metal from the precursor by itself grows at this compound face's rates, though it would soon cover the face, so such growth may be false. The precursor's carbon has no sink in the model's main runs, so any that stays shuts the face, and limits the growth by assumption. A lack of deposition by the precursor alone, or a window's upper end, is therefore no sign that it's stable. In the other limit, if its carbon can also become graphite with no barrier, which may be too easy, the precursor alone first goes on depositing at 325 °C in rev-vdW-DF2. Only bare C atoms and chains become graphite, so any other fragments can jam the face, and delay that by over 100 K. Growth counts as self-limited at 500 to 600 °C in r²SCAN+rVV10; 325 to 350 °C in optB88-vdW, though it's unlimited at a lower temperature. Only thresholds tell the two apart, so it may still rise in step with the dose. In rev-vdW-DF2 at 350 to 400 °C a dose converts or removes nearly all of the main solid in the one layer within reach, so with a deeper reach it might go on.", "rev-vdW-DF2": 0.0, "r²SCAN+rVV10": 0.0, "optB88-vdW": 0.0, "RPBE": 0.0}, {"member": "NiSi₂(111)", "note": "Any metal from the precursor by itself grows at this compound face's rates, though it would soon cover the face, so such growth may be false. The precursor's carbon has no sink in the model's main runs, so any that stays shuts the face, and limits the growth by assumption. A lack of deposition by the precursor alone, or a window's upper end, is therefore no sign that it's stable. In the other limit, if its carbon can also become graphite with no barrier, which may be too easy, the precursor alone first goes on depositing at 150 °C in rev-vdW-DF2. Only bare C atoms and chains become graphite, so any other fragments can jam the face, and delay that by over 100 K. At 100 °C in optB88-vdW, where no growth is given, Ni starts to deposit within 200 more cycles, though perhaps not as the pure film. A functional was run so long at one temperature at most, so growth may start late at others too. Near or below the simulated amounts of Ni*, DFT's layers rebuild the face or react, so their saturation is unsure, and a real face may go on reacting.", "rev-vdW-DF2": 0.0, "r²SCAN+rVV10": 0.0, "optB88-vdW": 0.0, "RPBE": 0.0}, {"member": "δ-Ni₂Si(100)", "note": "Any metal from the precursor by itself grows at this compound face's rates, though it would soon cover the face, so such growth may be false. At 600 to 625 °C in rev-vdW-DF2 the deposit rises in step with the precursor's dose, though the precursor alone deposits almost nothing. That run has only the shared steps, and may crowd the precursor's own O, N or Si differently, so either result may be false. The precursor's carbon has no sink in the model's main runs, so any that stays shuts the face, and limits the growth by assumption. A lack of deposition by the precursor alone, or a window's upper end, is therefore no sign that it's stable. In the other limit, if its carbon can also become graphite with no barrier, which may be too easy, the precursor alone first goes on depositing at 225 °C in rev-vdW-DF2. Only bare C atoms and chains become graphite, so any other fragments can jam the face, and delay that by over 100 K. Growth counts as self-limited at 425 to 550 °C in rev-vdW-DF2, though it's unlimited at a lower temperature. Only thresholds tell the two apart, so it may still rise in step with the dose. Near or below the simulated amounts of Si*, DFT's layers rebuild the face or react, so their saturation is unsure, and a real face may go on reacting.", "rev-vdW-DF2": 0.0, "r²SCAN+rVV10": 0.0, "optB88-vdW": 0.0, "RPBE": 0.0}], "agreement": {"margin": 25.0, "all methods but RPBE": {"on_each_member's_sign": {"agree": 0, "disagree": 0, "too_close_to_tell": 4}, "on_each_pair's_order": {"agree": 0, "disagree": 0, "too_close_to_tell": 6}}, "all methods": {"on_each_member's_sign": {"agree": 0, "disagree": 0, "too_close_to_tell": 4}, "on_each_pair's_order": {"agree": 0, "disagree": 0, "too_close_to_tell": 6}}, "r²SCAN+rVV10 against rev-vdW-DF2": {"on_each_member's_sign": {"agree": 0, "disagree": 0, "too_close_to_tell": 4}, "on_each_pair's_order": {"agree": 0, "disagree": 0, "too_close_to_tell": 6}, "mean_difference": 0.0, "mean_absolute_difference_as_percent_of_the_mean_size": null, "mean_absolute_difference_in_changes_between_members_as_percent_of_their_mean_size": null}, "optB88-vdW against rev-vdW-DF2": {"on_each_member's_sign": {"agree": 0, "disagree": 0, "too_close_to_tell": 4}, "on_each_pair's_order": {"agree": 0, "disagree": 0, "too_close_to_tell": 6}, "mean_difference": 0.0, "mean_absolute_difference_as_percent_of_the_mean_size": null, "mean_absolute_difference_in_changes_between_members_as_percent_of_their_mean_size": null}, "RPBE against rev-vdW-DF2": {"on_each_member's_sign": {"agree": 0, "disagree": 0, "too_close_to_tell": 4}, "on_each_pair's_order": {"agree": 0, "disagree": 0, "too_close_to_tell": 6}, "mean_difference": 0.0, "mean_absolute_difference_as_percent_of_the_mean_size": null, "mean_absolute_difference_in_changes_between_members_as_percent_of_their_mean_size": null}}}]}